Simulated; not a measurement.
{"material": "P2₁3 CoSi(100) on Fm-3m CoO(100)", "family": "metals on semiconductors and insulators", "design": {"substrate": "CoO", "film": "CoSi", "fit": 1}, "method": "One abrupt interface between two stoichiometric slabs in vacuum, at 0 K, with the film strained to the substrate. Indices are on the axes of each space group's standard setting. Each crystal was relaxed beforehand in r²SCAN+rVV10 in VASP. The learned potential PET-MAD ranked its faces and endings, and with D3 chose the arrangement, and but for magnetic metals and some other magnets set the film's thinning and inner displacements and each slab's far face, which DFT holds as they are. r²SCAN+rVV10 in our DFT code (PAW, 480 eV, dipole correction) relaxed up to 6 Å on each side of the interface, and the same atoms of each slab alone, for up to three pairs of endings. The values are those of the pair with the highest work of separation less the cost of its two cuts, which is the potential's less what the bare slabs gain in DFT. Band edges are those of the unstrained bulk crystals in HSE06, plus any spin–orbit shift from r²SCAN in VASP, lined up by the atoms' potentials in each slab's middle, and followed to the interface along any field there.", "check_against_measurements": {"summary": "The barriers were compared with published measurements on 249 pairs, whatever face was measured and with a pair's two barriers related by its measured gap, and were 0.45 eV off for electrons and 0.53 for holes (root mean square), with the largest misses on wide gaps. Their differences between two substrates under one metal beat predicting none, though for electrons only narrowly without the gaps of over 5 eV, but those between two metals on one substrate didn't: they were 0.44 eV off against 0.38, though 70% of those measured at 0.2 eV or more had the right sign. The works were compared with those of 62 pairs, mostly from liquid drops on ceramics or glass and then raised by 28% (the median by which the solid metals' calculated surface energies exceed their liquids' measured surface tensions), and were 0.76 J/m² too high on average, most of all on nitrides, SiC and diamond, and their differences were worse than predicting none (1.04 against 0.54 J/m²). The dipole is unchecked. Where two metals' barriers were calculated to differ by 0.65 eV or more, the measured difference was typically a third of that, so a ranking of metals is the calculation's, and may not hold in real contacts. The 25 electron barriers that were calculated at 0.6 eV or less, with 1.5 eV or more for holes, were 0.5 eV too low on average. About a fifth of the library was added after this comparison: most of its magnets, ordered alloys and semimetals, every crystal of over 24 atoms, and those with Pr, Nd or a noble gas. Eleven electron barriers with those metals, seven of them Cr's, were then 0.77 eV off, or 0.43 without Cr on BN, which was 2.2 eV too low. Three more were stopped unfinished.", "properties": {"electron barrier": {"bar": "missed, with an error in a change of substrate of 0.63 eV, against a bar of 0.40 and 1.31 for predicting no change", "least_change_taken_as_resolved": "0.65 eV"}, "hole barrier": {"bar": "missed, with an error in a change of substrate of 0.80 eV, against a bar of 0.40 and 1.71 for predicting no change", "least_change_taken_as_resolved": "0.8 eV"}}, "failed": {"a barrier's change between two metals on one substrate": "an error of 0.44 eV, against a bar of 0.40 and 0.38 for predicting no change", "work of separation": "an error in a change of 1.04 J/m², against a bar of 0.45 and 0.54 for predicting no change"}}, "known_limit": "Against measurements of liquid metals on crystals with a gap, this method's works of separation did worse than predicting no change. They are those of ideal, clean faces, and can be many times the measured ones, above all on diamond, SiC and nitrides. Our DFT code often warns that a k-mesh, which is shifted off Γ, lacks the crystal's symmetry. For 107 bulk crystals with that warning, the HSE06 gaps were within 0.1 eV of VASP's. Its effect on the slabs is untested.", "warnings": ["HSE06 can miss a magnet's gap by over 1 eV. It makes those of iron(III)'s and chromium(III)'s oxides too wide, and those of manganese(II)'s compounds too narrow.", "Nothing tests how far the two crystals would react in time, or whether this interface could be grown. Other faces, endings or oxygen contents can give very different values."], "caution": "Some of these results are doubtful; see the notes after them.", "substrate": {"formula": "CoO", "space_group": "Fm-3m", "lattice_lengths_A": [4.215, 4.215, 4.215], "face": "(100)", "cells_in_the_ending": 1, "outer_planes_before_relaxing": "Co₂O₂, Co₂O₂ at 2.1 Å", "on_the_relaxed_bare_face": "each element's outermost atom lies at a depth of 0.0 Å for O and 0.0 Å for Co", "space_group_note": "The group is that without the spins. The cell was relaxed in a magnetic order of lower symmetry.", "hse06_gap_eV": 3.61, "r2scan_rvv10_gap_without_spin_orbit_coupling_eV": 0.82, "spin_orbit_coupling_included": false, "bare_ionisation_energy_eV": 5.26, "bare_electron_affinity_eV": 1.65}, "film": {"formula": "CoSi", "space_group": "P2_13", "lattice_lengths_A": [4.376, 4.376, 4.376], "face": "(100)", "cells_in_the_ending": 1, "outer_planes_before_relaxing": "CoSi, CoSi at 0.9 Å, CoSi at 2.2 Å", "on_the_relaxed_bare_face": "each element's outermost atom lies at a depth of 0.0 Å for Si and 0.0 Å for Co", "note": "The lattice lengths are the unstrained crystal's, and the bare levels the strained film's.", "bare_work_function_eV": 4.62}, "fit": "2 cells of CoSi(100) on 2 of CoO(100), with [01-1] along [01-1], in 35.5 Å² and 136 atoms; the film is strained by −3.6% and −3.7% in the plane and +3.4% along its normal", "values": {"electron_barrier_eV": 1.76, "hole_barrier_eV": 1.85, "work_of_separation_J_per_m2": 2.45, "shortest_distance_across_A": 1.81, "interface_dipole_eV": 1.21}, "standard_errors": {}, "definitions": {"electron_barrier_eV": "The substrate's conduction edge less the Fermi level.", "hole_barrier_eV": "The Fermi level less the substrate's valence edge.", "work_of_separation_J_per_m2": "The energy to part the interface into two relaxed slabs, with the film still strained.", "shortest_distance_across_A": "The shortest distance between an atom of the substrate and one of the film.", "interface_dipole_eV": "How far joining raises the film's levels against the substrate's, from where a common vacuum level puts them."}, "search": ["the learned potential PET-MAD, with D3's dispersion, relaxed 32 placings, and has a work of separation of 1.61 J/m² for this one", "CoO ends, before relaxing and in one cell of its face, in Co₂O₂, Co₂O₂ at 2.1 Å", "CoSi ends, before relaxing and in one cell of its face, in CoSi, CoSi at 0.9 Å, CoSi at 2.2 Å", "CoSi is chiral, and the search may have laid it in either hand", "the potential has no spin, and was given Mg in place of Co"], "other_endings": [], "bonding": "shortest distance across 1.81 Å (Si–O, the film's atom first); contacts within 1.17 times their covalent radii and 0.7 Å of both atoms' shortest: Si–O 5.6 per nm² at 1.81 Å, Co–O 5.6 per nm² at 2.04 Å, Si–Co 11.3 per nm² at 2.33–2.76 Å, Co–Co 16.9 per nm² at 2.45–2.73 Å", "magnetism": ["bulk CoO is antiferromagnetic, with 2.6 µB on Co, which came lowest from 3 collinear starts in VASP's r²SCAN before it was relaxed; longer and non-collinear orders weren't tried, and the real crystal's may differ", "in our DFT code's spheres, which differ from VASP's, its magnetic atoms nearest the interface have 2.2 to 2.3 µB on Co, against 2.5 µB on Co at the bare face; inside the slab they have 2.5 µB on Co", "CoO's cells are counted as magnetic ones, and its slab's moments needn't cancel", "with spins started as in the bulk, the joined cell has 0.1 µB, and its parts 0.0"], "moments_of_the_structures_atoms_bohr_magnetons": [2.48, 0.04, -2.48, -0.04, 2.5, -0.02, -2.5, 0.02, 2.48, 0.0, -2.48, -0.0, 2.49, -0.0, -2.49, 0.0, 2.5, 0.0, -2.5, -0.0, 2.5, -0.0, -2.5, 0.0, 2.5, -0.0, -2.5, 0.0, 2.5, 0.0, -2.5, 0.0, 2.49, 0.0, -2.5, -0.0, 2.5, -0.02, -2.48, -0.0, 2.33, -0.04, -2.21, 0.02, 2.48, 0.04, -2.48, -0.04, 2.5, -0.02, -2.5, 0.02, 2.48, 0.0, -2.48, -0.0, 2.49, -0.0, -2.49, 0.0, 2.5, 0.0, -2.5, -0.0, 2.5, -0.0, -2.5, 0.0, 2.5, -0.0, -2.5, 0.0, 2.5, -0.0, -2.5, -0.0, 2.5, 0.0, -2.49, -0.0, 2.48, 0.0, -2.5, 0.02, 2.22, -0.02, -2.32, 0.04, -0.01, -0.0, 0.0, -0.0, 0.01, -0.0, -0.0, -0.0, 0.03, 0.0, -0.0, 0.07, -0.02, 0.0, 0.0, 0.01, -0.23, -0.0, 0.0, -0.43, 0.14, -0.01, 0.0, 0.61, 0.0, 0.0, -0.0, 0.01, -0.01, 0.0, 0.0, 0.01, -0.03, -0.0, 0.0, -0.07, 0.02, -0.0, -0.0, -0.01, 0.24, 0.0, -0.0, 0.43, -0.13, 0.01, -0.0, -0.61], "structure": {"cell_A": [[0.0, 5.957, 0.0], [-5.965, 0.0, 0.0], [0.0, 0.0, 50.4]], "symbols": "Co O Co O Co O Co O Co O Co O Co O Co O Co O Co O Co O Co O Co O Co O Co O Co O Co O Co O Co O Co O Co O Co O Co O Co O Co O Co O Co O Co O Co O Co O Co O Co O Co O Co O Co O Co O Co O Co O Co O Co O Co O Co O Co O Co O Co Si Si Co Co Si Si Co Co Si Si Co Co Si Si Co Co Si Si Co Co Si Si Co Co Si Si Co Co Si Si Co Co Si Si Co Co Si Si Co Co Si Si Co Co Si Si Co", "substrate_atoms": 88, "positions_from_the_learned_potential_A": [[-0.0, 2.95, 7.62], [-1.49, 4.44, 7.6], [-0.0, 5.93, 7.62], [-1.49, 1.46, 7.6], [-1.49, 4.44, 9.7], [-0.0, 5.93, 9.72], [-1.49, 1.46, 9.7], [-0.0, 2.95, 9.72], [-0.0, 5.93, 11.79], [-1.49, 1.46, 11.8], [-0.0, 2.95, 11.79], [-1.49, 4.44, 11.8], [-1.49, 1.46, 13.88], [-0.0, 2.95, 13.88], [-1.49, 4.44, 13.88], [-0.0, 5.93, 13.88], [-0.0, 2.96, 15.99], [-1.49, 4.45, 15.99], [-0.0, 5.93, 15.99], [-1.49, 1.47, 15.99], [-1.49, 4.45, 18.09], [-0.0, 5.94, 18.09], [-1.49, 1.47, 18.09], [-0.0, 2.96, 18.09], [0.0, 5.94, 20.2], [-1.49, 1.47, 20.2], [-0.0, 2.96, 20.2], [-1.49, 4.45, 20.2], [-1.49, 1.48, 22.31], [-0.0, 2.97, 22.31], [-1.49, 4.46, 22.31], [0.0, 5.95, 22.31], [-5.96, 2.97, 24.4], [-1.49, 4.46, 24.38], [-0.0, 5.94, 24.4], [-1.49, 1.48, 24.39], [-1.49, 4.45, 26.47], [-5.96, 5.94, 26.48], [-1.48, 1.48, 26.49], [-5.96, 2.97, 26.47], [-2.96, 0.0, 28.58], [-1.48, 1.48, 28.58], [-3.01, 2.93, 28.62], [-1.49, 4.46, 28.5], [-2.99, 2.95, 7.62], [-4.48, 4.44, 7.6], [-2.99, 5.93, 7.62], [-4.48, 1.46, 7.6], [-4.48, 4.44, 9.7], [-2.98, 5.93, 9.72], [-4.48, 1.46, 9.7], [-2.98, 2.95, 9.72], [-2.98, 5.93, 11.79], [-4.47, 1.46, 11.8], [-2.98, 2.95, 11.79], [-4.47, 4.44, 11.8], [-4.47, 1.46, 13.88], [-2.98, 2.95, 13.88], [-4.47, 4.44, 13.88], [-2.98, 5.93, 13.88], [-2.98, 2.96, 15.99], [-4.47, 4.45, 15.99], [-2.98, 5.93, 15.99], [-4.47, 1.47, 15.99], [-4.47, 4.45, 18.09], [-2.98, 5.94, 18.09], [-4.47, 1.47, 18.09], [-2.98, 2.96, 18.09], [-2.98, 5.94, 20.2], [-4.47, 1.47, 20.2], [-2.98, 2.96, 20.2], [-4.47, 4.45, 20.2], [-4.47, 1.48, 22.31], [-2.98, 2.97, 22.31], [-4.47, 4.46, 22.31], [-2.98, 5.95, 22.31], [-2.98, 2.97, 24.4], [-4.47, 4.46, 24.39], [-2.98, 5.95, 24.4], [-4.47, 1.48, 24.38], [-4.47, 4.46, 26.49], [-2.98, 5.95, 26.47], [-4.48, 1.47, 26.47], [-2.98, 2.96, 26.48], [-0.03, 5.91, 28.62], [-4.47, 1.48, 28.51], [-5.95, 2.98, 28.58], [-4.46, 4.46, 28.58], [-1.89, 5.72, 42.72], [-5.8, 4.8, 42.8], [-0.44, 1.28, 42.07], [-1.32, 3.34, 41.84], [-0.41, 5.47, 40.54], [-5.45, 3.35, 40.57], [-1.9, 3.94, 39.71], [-4.03, 4.85, 39.63], [-1.92, 5.72, 38.34], [-5.82, 4.86, 38.3], [-0.43, 1.31, 37.47], [-1.29, 3.37, 37.41], [-0.41, 5.47, 36.1], [-5.46, 3.35, 36.05], [-1.9, 3.93, 35.22], [-4.02, 4.85, 35.17], [-1.92, 5.72, 33.87], [-5.81, 4.86, 33.81], [-0.44, 1.32, 32.96], [-1.28, 3.36, 32.94], [-0.42, 5.48, 31.68], [-5.49, 3.35, 31.47], [-1.91, 4.03, 30.79], [-4.06, 4.88, 30.68], [-4.88, 2.74, 42.72], [-2.82, 1.83, 42.8], [-3.43, 4.26, 42.07], [-4.3, 0.37, 41.84], [-3.39, 2.49, 40.54], [-2.47, 0.37, 40.57], [-4.88, 0.96, 39.71], [-1.04, 1.87, 39.63], [-4.9, 2.75, 38.34], [-2.84, 1.88, 38.3], [-3.41, 4.28, 37.47], [-4.27, 0.39, 37.41], [-3.39, 2.49, 36.1], [-2.48, 0.38, 36.05], [-4.88, 0.95, 35.22], [-1.03, 1.87, 35.17], [-4.9, 2.74, 33.87], [-2.83, 1.88, 33.81], [-3.42, 4.3, 32.96], [-4.26, 0.38, 32.94], [-3.4, 2.5, 31.68], [-2.51, 0.37, 31.47], [-4.89, 1.05, 30.78], [-1.08, 1.91, 30.68]], "relaxed_positions_A": [[-0.0, 2.95, 7.62], [-1.49, 4.44, 7.6], [-0.0, 5.93, 7.62], [-1.49, 1.46, 7.6], [-1.49, 4.44, 9.7], [-0.0, 5.93, 9.72], [-1.49, 1.46, 9.7], [-0.0, 2.95, 9.72], [-0.0, 5.93, 11.79], [-1.49, 1.46, 11.8], [-0.0, 2.95, 11.79], [-1.49, 4.44, 11.8], [-1.49, 1.46, 13.88], [0.0, 2.95, 13.88], [-1.49, 4.44, 13.88], [0.0, 5.93, 13.88], [0.0, 2.96, 15.99], [-1.49, 4.45, 15.99], [0.0, 5.93, 15.99], [-1.49, 1.47, 15.99], [-1.49, 4.45, 18.09], [0.0, 5.94, 18.09], [-1.49, 1.47, 18.09], [0.0, 2.96, 18.09], [0.0, 5.94, 20.2], [-1.49, 1.47, 20.2], [0.0, 2.96, 20.2], [-1.49, 4.45, 20.2], [-1.49, 1.48, 22.31], [0.0, 2.97, 22.31], [-1.49, 4.46, 22.31], [0.0, 5.95, 22.31], [-5.96, 2.97, 24.41], [-1.49, 4.46, 24.41], [-0.0, 5.95, 24.44], [-1.49, 1.48, 24.41], [-1.5, 4.45, 26.52], [-5.97, 5.94, 26.56], [-1.47, 1.5, 26.5], [-5.95, 2.98, 26.51], [-2.94, 0.04, 28.61], [-1.5, 1.51, 28.54], [-3.03, 2.93, 28.84], [-1.52, 4.44, 28.69], [-2.99, 2.95, 7.62], [-4.48, 4.44, 7.6], [-2.99, 5.93, 7.62], [-4.48, 1.46, 7.6], [-4.48, 4.44, 9.7], [-2.98, 5.93, 9.72], [-4.48, 1.46, 9.7], [-2.98, 2.95, 9.72], [-2.98, 5.93, 11.79], [-4.47, 1.46, 11.8], [-2.98, 2.95, 11.79], [-4.47, 4.44, 11.8], [-4.47, 1.46, 13.88], [-2.98, 2.95, 13.88], [-4.47, 4.44, 13.88], [-2.98, 5.93, 13.88], [-2.98, 2.96, 15.99], [-4.47, 4.45, 15.99], [-2.98, 5.93, 15.99], [-4.47, 1.47, 15.99], [-4.47, 4.45, 18.09], [-2.98, 5.94, 18.09], [-4.47, 1.47, 18.09], [-2.98, 2.96, 18.09], [-2.98, 5.94, 20.2], [-4.47, 1.47, 20.2], [-2.98, 2.96, 20.2], [-4.47, 4.45, 20.2], [-4.47, 1.48, 22.31], [-2.98, 2.97, 22.31], [-4.47, 4.46, 22.31], [-2.98, 5.95, 22.31], [-2.98, 2.97, 24.44], [-4.47, 4.46, 24.41], [-2.98, 5.95, 24.41], [-4.47, 1.48, 24.42], [-4.45, 4.48, 26.5], [-2.96, 5.96, 26.51], [-4.49, 1.47, 26.52], [-2.99, 2.96, 26.56], [-0.05, 5.91, 28.85], [-4.5, 1.46, 28.69], [-5.92, 3.02, 28.61], [-4.49, 4.49, 28.54], [-1.89, 5.78, 42.58], [-5.79, 4.87, 42.65], [-0.44, 1.35, 41.92], [-1.31, 3.41, 41.69], [-0.4, 5.54, 40.39], [-5.44, 3.42, 40.42], [-1.9, 4.0, 39.56], [-4.02, 4.91, 39.48], [-1.91, 5.79, 38.2], [-5.81, 4.93, 38.15], [-0.42, 1.37, 37.32], [-1.28, 3.43, 37.27], [-0.4, 5.54, 35.95], [-5.45, 3.42, 35.9], [-1.89, 4.0, 35.06], [-4.01, 4.91, 35.0], [-1.91, 5.78, 33.69], [-5.8, 4.93, 33.63], [-0.43, 1.39, 32.78], [-1.29, 3.45, 32.73], [-0.42, 5.56, 31.47], [-5.49, 3.39, 31.31], [-1.85, 4.14, 30.45], [-4.08, 4.93, 30.5], [-4.87, 2.8, 42.58], [-2.81, 1.89, 42.65], [-3.42, 4.32, 41.92], [-4.3, 0.43, 41.69], [-3.39, 2.56, 40.39], [-2.46, 0.44, 40.42], [-4.88, 1.02, 39.56], [-1.04, 1.93, 39.48], [-4.89, 2.81, 38.2], [-2.83, 1.95, 38.15], [-3.41, 4.35, 37.32], [-4.27, 0.45, 37.27], [-3.39, 2.56, 35.95], [-2.47, 0.44, 35.9], [-4.87, 1.02, 35.06], [-1.03, 1.94, 35.0], [-4.89, 2.8, 33.69], [-2.82, 1.95, 33.63], [-3.42, 4.37, 32.78], [-4.27, 0.47, 32.73], [-3.4, 2.58, 31.47], [-2.51, 0.41, 31.31], [-4.83, 1.16, 30.45], [-1.1, 1.95, 30.49]], "largest_force_eV_per_A": 0.053}, "notes_on_the_results": {"warnings": ["CoO's d shells can be filled in several ways of nearly equal energy, and no lower one was sought, in the bulk or in a slab. Its gap and the work are less sure for that."]}, "run_times": ["structure search with the learned potential PET-MAD and D3 (136 atoms): 248 s on 16 vCPUs (AMD EPYC).", "r²SCAN+rVV10 potentials and edges of a bulk crystal in our DFT code (4 atoms): 25 s on 16 vCPUs (AMD EPYC).", "HSE06 band edges of a bulk crystal in our DFT code (4 atoms): 16 s on 16 vCPUs (Intel Xeon).", "r²SCAN+rVV10 relaxation of a slab in our DFT code, 4 runs (48 to 136 atoms): 79 to 4,271 s each on 16 vCPUs (AMD EPYC, Intel Xeon).", "r²SCAN+rVV10 single point of a slab in our DFT code (136 atoms): 18,087 s on 60 vCPUs (Intel Xeon).", "r²SCAN+rVV10 single point of a slab in our DFT code (88 atoms): 299 s on 60 vCPUs (Intel Xeon).", "r²SCAN+rVV10 single point of a slab in our DFT code (48 atoms): 49 s on 16 vCPUs (Intel Xeon)."]}